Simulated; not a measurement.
{"title": "Electromigration barriers: the Y interstitial in YSi", "crystal": {"formula": "YSi", "structure": "CrB type", "space group": "Cmcm (63)", "r²SCAN conventional cell's edges in Å, and its angles": [4.285, 10.562, 3.841, 90.0, 90.0, 90.0]}, "method": "Plane-wave PAW DFT in our DFT code, in a periodic cell of 96 sites, at the perfect crystal's lattice at 0 K, with no spin–orbit coupling or zero-point energy. The learned potential PET-MAD proposed the starting structures, and gives none of the values. Structures and vibrations are r²SCAN's, without spin, with 0.25 eV of Gaussian smearing and k-points about 0.23 Å⁻¹ apart. Energies are single points on an interpolated mesh that is three times as fine, extrapolated from 0.15 eV of smearing to none, each with a search for lower electronic and magnetic states at 0.40 Å⁻¹. PBEsol and RPBE take those structures, scaled to their own volumes of the crystal. The smooth cutoff's middle is 360 eV in r²SCAN and 360 eV in the others. Each energy is corrected to zero pressure, by r²SCAN's stress and bulk modulus. The vibrations of form 2 were run separately, in 5 minutes on an H100, and aren't among its listed runs.", "lab_check": "This method missed its lab check. The main method differed from the measured values of 12 energies of vacancies' formation and migration by 12% on average; 5 elements' activation energies of self-diffusion by 3% on average; 5 elements' diffusion coefficients at high temperatures by a factor of 6.9 on average (all too low); 7 tracers' activation energies in compounds by 27% on average (5 too high); and 4 tracers' diffusion coefficients in compounds by a factor of 110 on average (all too low). Those are in Al, Co, Cu, Mo, MoSi2, Ni2Si, Ni3Al, NiAl, TiAl and W, and we found no firm value for Ru, Rh or Ir. Only the compounds' tracers were outside our limits. Compounds were taken as exactly stoichiometric, though a slight excess of one element can move their energies by more than these misses.", "our_tests": "In r²SCAN, in five or six crystals of high symmetry, cells of over twice the size moved 24 single defects' formation energies by 2% on average (0.13 eV at most), and 10 vacancies' barriers by 2% (0.08 eV). One of those cells' 9 searches for an interstitial missed its lowest form, by 0.2 eV. Denser k-points moved such energies by under 1% on average, and prefactors by up to threefold. A second search, on another potential, repeated 20 of 20 defects' barriers, and VASP's single points differed on 13 by under 1% on average (0.04 eV at most). A search can still miss a lower form or route. ", "about": "As this defect travels it carries 1 Y atom with it. A migration barrier is the highest saddle of the lowest route found on which the defect advances without end, over the lowest form that has the same atoms, which needn't lie on that route. How much it carries depends on its number too, so the activation energy adds its formation energy, with atoms taken from or given to the bulk. That is an effective energy at 300 °C, with the chemical potentials that the bulk's single defects set at the exact composition. Rates are from classical harmonic transition-state theory, with the forms in equilibrium with each other, and are poor for barriers under about 0.15 eV. All methods use r²SCAN's vibrations of all the free atoms, in which any mode under 1.0 THz counts as that, but for a saddle's unstable one. Diffusion is that of a walk on the listed hops. A hop with no prefactor of its own takes that of r²SCAN's limiting one, and a form with no vibrations of its own takes the entropy of r²SCAN's lowest. The walk's count of parallel paths can be threefold off. The temperatures stand for a working chip, an accelerated test and the hottest step in making its wiring, at zero pressure. The current's force isn't calculated here. Lengths are in Å, volumes in Å³, charges in e and moments in μB. Bader charges are rough, and are left out where the program found their basins unstable.", "search": {"about": "The potential tried the extra atom's hops, alone and in exchange with a neighbour. The defect could have at most two further misplaced atoms or empty sites, within about 5 Å. It sought no saddle over 7 eV. r²SCAN screened the likely hops by single points, and refined the lowest routes by climbing-image elastic bands.", "on the potential": {"forms": 9, "elastic bands": 275}, "in r²SCAN": {"single points": 30, "relaxations": 8, "elastic bands": 12}}, "effective formation energy of its lowest form, eV": {"r²SCAN": 6.56, "PBEsol": 6.17, "RPBE": 6.42, "spread": "0.39 eV, or 6% of their mean size"}, "supercell": [[-8.57, -10.5623, 0.0], [8.57, -10.5623, 0.0], [-8.57, 0.0, 11.5222]], "perfect crystal, in r²SCAN": {"Si": {"mean Bader charge": -1.51, "mean Bader volume": 26.7}, "Y": {"mean Bader charge": 1.51, "mean Bader volume": 16.8}}, "forms, with energies over each method's lowest": [{"form": 1, "energy, eV": {"r²SCAN": 0.0, "PBEsol": 0.0, "RPBE": 0.0}, "in r²SCAN": {"parts": [{"part": "Y interstitial", "neighbours": {"Y": "2 at 2.63, 2 at 2.76", "Si": "4 at 2.79"}, "Bader charge": 0.65, "Bader volume": 17.3}], "structure": {"elements, in order": "Si48Y49", "positions": [[-10.7126, -11.2929, 8.594], [-6.4105, -9.7674, 6.7042], [-6.4276, -11.3698, 4.8009], [-6.3685, -9.6942, 10.562], [-6.3735, -11.3335, 8.6057], [-4.3373, -4.5402, 6.6365], [-4.2985, -6.1182, 4.7534], [-4.2771, -4.494, 10.562], [-4.277, -6.0956, 8.6023], [-4.2949, -15.0554, 6.7344], [-4.2986, -16.6806, 4.8485], [-4.2969, -15.0292, 10.562], [-4.2984, -16.6261, 8.6568], [-2.1426, -9.7331, 2.8981], [-2.1426, -11.2926, 1.0079], [-2.1426, -9.8041, 6.6989], [-2.1426, -11.3804, 4.785], [-2.1426, -9.7262, 10.562], [-2.1426, -11.3555, 8.6432], [0.0098, -4.4931, 2.8674], [0.0134, -6.0638, 0.9449], [-8.5179, -15.1024, 6.6367], [0.0134, -6.1182, 4.7535], [-8.5778, -15.0559, 10.5621], [-8.5783, -16.6576, 8.6025], [-6.4446, -9.7673, 2.8975], [-6.4817, -11.3336, 0.9959], [0.0523, -15.1024, 2.9653], [-0.0082, -16.6577, 0.9995], [-8.5601, -4.4931, 6.7344], [0.0135, -16.6806, 4.8484], [-8.5582, -4.4668, 10.562], [-8.5565, -6.0638, 8.6569], [2.1595, -9.7674, 2.8977], [2.1965, -11.3336, 0.9961], [2.1254, -9.7673, 6.7043], [2.1424, -11.3698, 4.801], [-15.0567, -9.694, 10.5619], [-6.4818, -0.7711, 8.6058], [-4.3375, -15.1026, 2.9654], [-4.277, -16.6581, 0.9996], [-4.2948, -4.4931, 2.8675], [-4.2984, -6.0638, 0.9449], [-2.1425, -20.3665, 2.9029], [6.4274, -11.3554, 0.9586], [-10.7126, -9.7332, 6.7039], [-10.7126, -11.3805, 4.8168], [-10.7124, -9.7796, 10.5622], [-10.7125, -6.7571, 10.562], [-10.7128, -14.4994, 8.2419], [-6.4246, -6.7839, 6.7267], [-6.4277, -14.3652, 4.801], [-6.3912, -6.7288, 10.562], [-6.4423, -14.3461, 8.6299], [-4.2985, -1.49, 6.728], [-4.2898, -9.0981, 4.7866], [-13.0887, -11.8697, 10.5618], [-4.2614, -9.0708, 8.6217], [-4.2726, -12.058, 6.7115], [-4.2898, -19.6605, 4.8152], [-4.2843, -12.0255, 10.562], [-12.8803, -9.0487, 8.6301], [-2.1425, -6.7658, 2.848], [-2.1427, -14.4999, 1.3603], [-2.1426, -6.8206, 6.6585], [-2.1425, -14.3907, 4.8304], [-10.7125, -17.2517, 10.562], [-2.1425, -14.3548, 8.6466], [-8.5825, -12.058, 2.8903], [0.0253, -9.0489, 0.9718], [-8.5567, -12.0523, 6.7281], [0.0046, -9.0981, 4.7867], [-8.3362, -11.8696, 10.562], [-0.0237, -9.0706, 8.6217], [-6.4305, -6.7838, 2.8751], [2.1574, -3.7837, 0.9718], [0.0133, -12.0522, 2.8739], [-0.0237, -19.633, 0.9801], [-0.0125, -12.058, 6.7114], [-8.5654, -9.0982, 4.8152], [-8.5709, -1.4632, 10.562], [-8.5447, -9.0488, 8.63], [2.1454, -6.7839, 2.8752], [2.1277, -14.3461, 0.9719], [-6.4306, -17.3461, 6.7268], [-6.4276, -3.8029, 4.8009], [-6.4638, -17.2912, 10.562], [-6.4126, -3.7837, 8.63], [-4.2985, -12.0523, 2.8739], [4.3086, -9.0708, 0.9801], [4.2974, -12.058, 2.8904], [-4.3103, -9.0489, 0.9718], [-2.1425, -17.3831, 2.9436], [-2.1425, -3.7925, 0.9552], [-2.1425, -17.3281, 6.7538], [-2.1425, -3.8284, 4.7714], [-10.7127, -13.2666, 10.5623]]}}}, {"form": 2, "energy, eV": {"r²SCAN": 0.33, "PBEsol": 0.47, "RPBE": 0.02}, "in r²SCAN": {"parts": ["Y on Si's site", {"part": "Si interstitial", "neighbours": {"Si": "1 at 2.40, 1 at 2.60", "Y": "2 at 2.57, 1 at 2.63, 2 at 2.71"}}], "the parts' distances from each other, from an antisite's lattice site": [2.23], "other atoms far off any site, with that distance": [["Y", 0.63]], "its vibrations' entropy over form 1's, with thermal expansion, in k": 3.6, "its share of these defects at 300 °C": 0.08}}, {"form": 3, "energy, eV": {"r²SCAN": 1.1, "PBEsol": 1.38, "RPBE": 0.95}, "in r²SCAN": {"parts": ["Y on Si's site", {"part": "Si interstitial", "neighbours": {"Si": "1 at 2.15", "Y": "1 at 2.43, 4 at 2.84"}}], "dumbbell": "Si and Si share Si's site, 2.15 Å apart along about ⟨010⟩.", "the parts' distances from each other, from an antisite's lattice site": [3.34], "other atoms far off any site, with that distance": [["Si", 1.02], ["Y", 0.89]]}}], "hops, with energies likewise": [{"hop": 1, "from form": 1, "to form": 1, "moves": ["Y goes 2.37 Å, from off the sites to Y's site", "Y goes 2.37 Å, from Y's site to off the sites"], "saddle, eV": {"r²SCAN": 0.81, "PBEsol": 0.83, "RPBE": 0.62}, "r²SCAN Vineyard prefactor from form 1, THz": 3.4}, {"hop": 2, "from form": 1, "to form": 1, "moves": ["Y goes 2.88 Å along about ⟨10-1⟩"], "saddle, eV": {"r²SCAN": 1.23, "PBEsol": 1.28, "RPBE": 1.1}, "r²SCAN Vineyard prefactor from form 1, THz": 9.3}, {"hop": 3, "from form": 1, "to form": 1, "moves": ["Y goes 1.96 Å, from Y's site to off the sites", "Y goes 1.96 Å, from off the sites to Y's site"], "saddle, eV": {"r²SCAN": 1.28, "PBEsol": 1.26, "RPBE": 1.11}, "r²SCAN Vineyard prefactor from form 1, THz": 4.3}, {"hop": 4, "from form": 2, "to form": 1, "moves": ["Y goes 2.35 Å, from Si's site to Y's site", "Si goes 2.22 Å, from off the sites to Si's site", "Y goes 2.18 Å, from Y's site to off the sites"], "saddle, eV": {"r²SCAN": 1.4, "PBEsol": 1.57, "RPBE": 1.2}}, {"hop": 5, "from form": 3, "to form": 1, "moves": ["Y goes 1.82 Å", "Si goes 1.79 Å, from off the sites to Si's site", "Si goes 1.11 Å along about ⟨010⟩, from off the sites to Si's site"], "saddle, eV": {"r²SCAN": 1.44, "PBEsol": 1.56, "RPBE": 1.25}}, {"hop": 6, "from form": 1, "to form": 1, "moves": ["Y goes 3.24 Å along about ⟨012⟩, from Y's site to Y's site", "Y goes 2.47 Å, from off the sites to Y's site", "Y goes 2.47 Å, from Y's site to off the sites"], "saddle, eV": {"r²SCAN": 1.45, "PBEsol": 1.61, "RPBE": 1.25}, "r²SCAN Vineyard prefactor from form 1, THz": 16.0}, {"hop": 7, "from form": 2, "to form": 3, "moves": ["Si goes 1.87 Å along about ⟨010⟩", "Si goes 1.41 Å along about ⟨010⟩, from Si's site to off the sites"], "saddle, eV": {"r²SCAN": 1.37, "PBEsol": 1.7, "RPBE": 1.11}}], "directions": {"along a": {"the hops in one period of r²SCAN's route, each in some orientation and sense": [1], "limiting hop": {"r²SCAN": 1, "PBEsol": 1, "RPBE": 1}, "migration barrier, eV": {"r²SCAN": 0.81, "PBEsol": 0.83, "RPBE": 0.62, "spread": "0.21 eV, or 28% of their mean size"}, "activation energy, with its formation, eV": {"r²SCAN": 7.37, "PBEsol": 7.0, "RPBE": 7.04, "spread": "0.37 eV, or 5% of their mean size"}, "r²SCAN migration volume": 8.9, "rates": {"r²SCAN unstable mode, i THz": 1.3, "r²SCAN Vineyard prefactor from form 1, in the fixed cell, THz": 3.4, "prefactor with thermal expansion, as used, THz": 22.0, "log10 of the passages over one such saddle each way, per second, over the number of defects in the lowest form": {"100 °C": {"r²SCAN": 2.4, "PBEsol": 2.1, "RPBE": 5.0, "spread": 2.9}, "300 °C": {"r²SCAN": 6.3, "PBEsol": 6.0, "RPBE": 7.9, "spread": 1.9}, "400 °C": {"r²SCAN": 7.3, "PBEsol": 7.1, "RPBE": 8.7, "spread": 1.6}}}, "log10 of the defect's own diffusion coefficient at 300 °C, in cm²/s": {"r²SCAN": -8.5, "PBEsol": -8.7, "RPBE": -8.5}, "limiting saddle, in r²SCAN": {"moving atoms": [{"element": "Y", "off the straight line": 0.15, "neighbours": {"Y": "1 at 2.46, 2 at 3.03", "Si": "2 at 2.63, 1 at 2.91, 1 at 2.95"}, "Bader charge": 0.72, "Bader volume": 18.7}, {"element": "Y", "off the straight line": 0.15, "neighbours": {"Y": "1 at 2.46, 2 at 3.03", "Si": "2 at 2.63, 1 at 2.91, 1 at 2.95"}, "Bader charge": 0.72, "Bader volume": 18.7}], "structure": {"elements, in order": "Si48Y49", "positions": [[-10.9252, -11.2441, 8.495], [-6.4109, -9.7068, 6.6935], [-6.4405, -11.3617, 4.8425], [-6.2865, -9.7097, 10.562], [-6.2152, -11.2446, 8.4947], [-4.3129, -4.5065, 6.6973], [-4.2851, -6.1021, 4.801], [-4.2908, -4.4504, 10.562], [-4.2911, -6.0708, 8.6493], [-4.2571, -15.0688, 6.6973], [-4.285, -16.6644, 4.801], [-4.2792, -15.0127, 10.562], [-4.2789, -16.6332, 8.6492], [-2.1594, -9.7067, 2.9084], [-2.3549, -11.2445, 1.1071], [-2.118, -9.7893, 6.6912], [-2.1297, -11.3617, 4.7594], [-2.0946, -9.7525, 10.562], [-2.096, -11.3636, 8.614], [0.0, -4.5124, 2.8755], [0.0, -6.1184, 0.955], [-8.5701, -15.0697, 6.6886], [0.0, -6.0913, 4.7896], [-8.5701, -15.1031, 10.562], [-8.5701, -16.6659, 8.6225], [-6.4522, -9.7894, 2.9107], [-6.4742, -11.3636, 0.9878], [0.0001, -15.0698, 2.9133], [0.0, -16.6659, 0.9793], [-8.57, -4.5124, 6.7264], [0.0, -16.6536, 4.8124], [-8.57, -4.517, 10.562], [-8.57, -6.1185, 8.6469], [2.1591, -9.707, 2.9085], [2.355, -11.2443, 1.1068], [2.1178, -9.7894, 6.6912], [2.1296, -11.3618, 4.7596], [-15.0456, -9.7525, 10.562], [-6.4742, -0.8013, 8.614], [-4.3128, -15.0688, 2.9046], [-4.2911, -16.6332, 0.9527], [-4.2572, -4.5066, 2.9046], [-4.2789, -6.0708, 0.9526], [-2.118, -20.3517, 2.9107], [6.474, -11.3636, 0.9878], [-10.7293, -9.7069, 6.6934], [-10.6997, -11.3618, 4.8423], [-10.8537, -9.7097, 10.562], [-10.7182, -6.7957, 10.562], [-10.7731, -14.4406, 8.5252], [-6.4271, -6.7679, 6.7281], [-6.4362, -14.3733, 4.8077], [-6.4218, -6.7957, 10.562], [-6.367, -14.4405, 8.5252], [-4.3539, -1.5014, 6.6726], [-4.2851, -9.0776, 4.8009], [-12.9927, -12.0092, 10.5621], [-4.2002, -9.0474, 8.613], [-4.2162, -12.0637, 6.6724], [-4.2851, -19.6399, 4.801], [-4.1476, -12.0091, 10.5619], [-12.94, -9.0472, 8.613], [-2.143, -6.7679, 2.8738], [-2.203, -14.4406, 1.0767], [-2.1434, -6.7853, 6.6981], [-2.1339, -14.3733, 4.7942], [-10.6967, -17.3189, 10.562], [-2.1293, -14.3802, 8.6415], [-8.5701, -12.0665, 2.917], [-0.0001, -9.2081, 0.8725], [-8.5702, -12.0529, 6.7997], [-0.0001, -9.0842, 4.7822], [-7.3396, -12.4182, 10.5621], [-0.0001, -9.0825, 8.6178], [-6.4267, -6.7853, 2.9037], [2.1292, -3.8179, 0.9604], [0.0, -12.0529, 2.8022], [-0.0001, -19.6449, 0.984], [-0.0001, -12.0665, 6.6849], [-8.57, -9.0842, 4.8197], [-8.5701, -1.4946, 10.562], [-8.5701, -9.208, 8.7293], [2.1429, -6.7679, 2.8739], [2.203, -14.4406, 1.0767], [-6.4266, -17.3476, 6.6981], [-6.4362, -3.811, 4.7941], [-6.4434, -17.3188, 10.562], [-6.4408, -3.8179, 8.6415], [-4.354, -12.0637, 2.9294], [4.3698, -9.0473, 0.9889], [4.3537, -12.0637, 2.9293], [-4.3699, -9.0474, 0.9888], [-2.1434, -17.3476, 2.9038], [-2.1293, -3.8178, 0.9604], [-2.143, -17.3303, 6.728], [-2.1339, -3.811, 4.8077], [-9.8007, -12.4182, 10.5619]]}}}, "along b": {"the hops in one period of r²SCAN's route, each in some orientation and sense": [6, 2], "limiting hop": {"r²SCAN": 6, "PBEsol": 6, "RPBE": 6}, "migration barrier, eV": {"r²SCAN": 1.45, "PBEsol": 1.61, "RPBE": 1.25, "spread": "0.35 eV, or 25% of their mean size"}, "activation energy, with its formation, eV": {"r²SCAN": 8.01, "PBEsol": 7.78, "RPBE": 7.68, "spread": "0.34 eV, or 4% of their mean size"}, "r²SCAN migration volume": 13.1, "rates": {"r²SCAN unstable mode, i THz": 1.1, "r²SCAN Vineyard prefactor from form 1, in the fixed cell, THz": 16.0, "prefactor with thermal expansion, as used, THz": 250.0, "log10 of the passages over one such saddle each way, per second, over the number of defects in the lowest form": {"100 °C": {"r²SCAN": -5.2, "PBEsol": -7.3, "RPBE": -2.5, "spread": 4.8}, "300 °C": {"r²SCAN": 1.6, "PBEsol": 0.3, "RPBE": 3.4, "spread": 3.1}, "400 °C": {"r²SCAN": 3.5, "PBEsol": 2.4, "RPBE": 5.0, "spread": 2.6}}}, "log10 of the defect's own diffusion coefficient at 300 °C, in cm²/s": {"r²SCAN": -13.0, "PBEsol": -14.3, "RPBE": -12.9}, "limiting saddle, in r²SCAN": {"moving atoms": [{"element": "Y", "off the straight line": 0.63, "neighbours": {"Si": "2 at 2.54, 2 at 3.09, 2 at 3.20", "Y": "2 at 2.64"}, "Bader charge": 0.96, "Bader volume": 16.5}, {"element": "Y", "off the straight line": 0.37, "neighbours": {"Y": "1 at 2.64, 1 at 3.13", "Si": "1 at 2.76, 1 at 2.79, 2 at 3.05, 1 at 3.20"}, "Bader charge": 1.03, "Bader volume": 18.8}, {"element": "Y", "off the straight line": 0.37, "neighbours": {"Y": "1 at 2.64, 1 at 3.13", "Si": "1 at 2.76, 1 at 2.79, 2 at 3.05, 1 at 3.20"}, "Bader charge": 1.03, "Bader volume": 18.8}], "structure": {"elements, in order": "Si48Y49", "positions": [[-10.8226, -11.3279, 8.5271], [-6.4512, -9.8005, 6.7181], [-6.4508, -11.361, 4.7898], [-6.0251, -9.3272, 10.0785], [-6.5638, -11.31, 8.7461], [-4.3461, -4.4635, 6.7], [-4.3461, -6.0987, 4.8222], [-4.3246, -4.4859, 10.5683], [-4.3252, -6.0283, 8.6211], [-4.3277, -15.047, 6.7252], [-4.3277, -16.64, 4.797], [-4.3329, -15.0323, 10.5614], [-4.3228, -16.6339, 8.642], [-2.2526, -9.7968, 2.9951], [-2.089, -11.3349, 0.9611], [-2.1015, -9.8105, 6.6556], [-2.1783, -11.4264, 4.8245], [-2.1564, -9.77, 10.5546], [-2.171, -11.3593, 8.6356], [-0.0362, -4.4129, 2.9085], [-0.0594, -5.8974, 0.9822], [-8.5932, -15.0585, 6.726], [-0.0232, -6.0662, 4.7961], [-8.6294, -15.2274, 10.54], [-8.6062, -16.7118, 8.6137], [-6.4494, -9.7673, 2.8729], [-6.4315, -11.3513, 0.9541], [-0.0492, -15.0883, 2.8806], [-0.0572, -16.7099, 0.9715], [-8.6101, -4.4747, 6.7167], [-0.0401, -16.65, 4.8056], [-8.6272, -4.4148, 10.5507], [-8.6192, -6.0363, 8.6416], [2.0062, -9.8147, 2.7761], [2.5449, -11.7975, 1.4436], [2.1191, -9.7637, 6.7324], [2.1188, -11.3242, 4.804], [-15.0015, -9.7734, 10.5681], [-6.4494, -0.795, 8.6493], [-4.3228, -15.0531, 2.8803], [-4.3329, -16.6547, 0.9608], [-4.3252, -4.534, 2.9011], [-4.3246, -6.0764, 0.954], [-2.171, -20.3277, 2.8866], [6.4137, -11.3547, 0.9675], [-10.7483, -9.6982, 6.6977], [-10.6715, -11.3141, 4.8666], [-10.659, -9.7898, 10.5611], [-10.7548, -6.7321, 10.5545], [-10.8044, -14.4113, 8.585], [-6.4745, -6.7635, 6.7298], [-6.4586, -14.3585, 4.8039], [-6.5104, -6.6822, 10.5847], [-6.4688, -14.3631, 8.6432], [-4.3489, -1.4703, 6.6983], [-4.3489, -9.092, 4.8239], [-12.8589, -12.052, 10.5545], [-4.0739, -8.9705, 8.4207], [-4.3418, -12.0489, 6.7407], [-4.3418, -19.6381, 4.7815], [-4.3563, -11.9877, 10.5752], [-12.878, -9.0719, 8.6451], [-2.2344, -6.7134, 2.9372], [-2.1849, -14.3926, 0.9677], [-2.1539, -6.7512, 6.6923], [-2.1839, -14.3765, 4.8024], [-10.7679, -17.3619, 10.5574], [-2.1945, -14.3361, 8.6387], [-8.5915, -12.0215, 2.8845], [-0.3931, -8.6444, 1.3093], [-8.5808, -12.0476, 6.7132], [-0.0108, -9.0771, 4.809], [-7.7042, -10.5623, 11.5222], [-0.0215, -9.1031, 8.6377], [-6.461, -6.7819, 2.8871], [2.1163, -3.763, 0.9698], [-0.0492, -12.0836, 2.9387], [-0.0225, -19.6625, 0.965], [-0.0079, -12.0545, 6.7219], [-8.5779, -9.0702, 4.8003], [-8.5925, -1.4622, 10.5572], [-8.6192, -9.0411, 8.5835], [2.1012, -6.7616, 2.879], [2.0597, -14.4425, 0.9375], [-6.4586, -17.3285, 6.7183], [-6.4745, -3.7988, 4.7924], [-6.4537, -17.3616, 10.5524], [-6.461, -3.7804, 8.6351], [-4.308, -12.0528, 2.8772], [4.2136, -9.137, 0.947], [4.4961, -12.1542, 3.1015], [-4.2889, -9.0728, 0.9677], [-2.1945, -17.3509, 2.8835], [-2.1979, -3.7628, 0.9648], [-2.1839, -17.3105, 6.7198], [-2.1539, -3.8111, 4.8298], [-8.9632, -12.4804, 10.2129]]}}}, "along c": {"the hops in one period of r²SCAN's route, each in some orientation and sense": [2, 2], "limiting hop": {"r²SCAN": 2, "PBEsol": 3, "RPBE": 2}, "migration barrier, eV": {"r²SCAN": 1.23, "PBEsol": 1.26, "RPBE": 1.1, "spread": "0.16 eV, or 13% of their mean size"}, "activation energy, with its formation, eV": {"r²SCAN": 7.79, "PBEsol": 7.43, "RPBE": 7.52, "spread": "0.36 eV, or 5% of their mean size"}, "r²SCAN migration volume": 8.3, "rates": {"r²SCAN unstable mode, i THz": 2.0, "r²SCAN Vineyard prefactor from form 1, in the fixed cell, THz": 9.3, "modes too soft to be harmonic, which count as 1.0 THz, with a slightly unstable one negative": [0.9], "prefactor with thermal expansion, as used, THz": 54.0, "prefactor in a method with another limiting hop or lowest form, from r²SCAN's vibrations of those, with thermal expansion, as used, THz": {"PBEsol": 14.0}, "log10 of the passages over one such saddle each way, per second, over the number of defects in the lowest form": {"100 °C": {"r²SCAN": -2.9, "PBEsol": -3.8, "RPBE": -1.1, "spread": 2.7}, "300 °C": {"r²SCAN": 2.9, "PBEsol": 2.1, "RPBE": 4.1, "spread": 2.0}, "400 °C": {"r²SCAN": 4.5, "PBEsol": 3.7, "RPBE": 5.5, "spread": 1.8}}}, "log10 of the defect's own diffusion coefficient at 300 °C, in cm²/s": {"r²SCAN": -12.2, "PBEsol": -12.4, "RPBE": -12.6}, "limiting saddle, in r²SCAN": {"moving atoms": [{"element": "Y", "off the straight line": 0.0, "neighbours": {"Y": "2 at 2.48", "Si": "2 at 2.66"}, "Bader charge": 0.64, "Bader volume": 19.0}], "structure": {"elements, in order": "Si48Y49", "positions": [[-10.8046, -11.0172, 8.6195], [-6.4255, -9.7885, 6.7277], [-6.4281, -11.3667, 4.8017], [-6.311, -9.6354, 10.5825], [-6.4081, -11.3653, 8.6542], [-4.4255, -4.5584, 6.5876], [-4.3252, -6.1232, 4.7281], [-4.3047, -4.4781, 10.55], [-4.4017, -6.2081, 8.6211], [-4.3015, -15.0324, 6.722], [-4.2905, -16.6252, 4.7995], [-4.3009, -15.0246, 10.5698], [-4.294, -16.6096, 8.639], [-2.1449, -9.7536, 2.9029], [-2.1183, -11.3926, 0.9323], [-2.1394, -9.8102, 6.7193], [-2.1419, -11.3624, 4.7972], [-2.1245, -9.7846, 10.5654], [-2.1384, -11.3822, 8.6456], [-0.0005, -4.4811, 2.8844], [-0.003, -6.0332, 0.9623], [-8.5939, -15.0132, 6.7488], [0.0024, -6.0901, 4.7785], [-8.4781, -15.3884, 10.5843], [-8.5861, -16.7617, 8.5817], [-6.4219, -9.7806, 2.8819], [-6.4109, -11.3734, 0.9594], [-0.0071, -15.0542, 2.8686], [-0.0038, -16.7423, 1.0049], [-8.5842, -4.4797, 6.7071], [-0.017, -16.6334, 4.7829], [-8.5741, -4.4613, 10.5581], [-8.5879, -6.0591, 8.6384], [2.1827, -9.7203, 2.9534], [2.2828, -11.2848, 1.0939], [2.1613, -9.7805, 6.7308], [2.1701, -11.3525, 4.8213], [-14.9886, -9.7963, 10.5647], [-6.4115, -0.819, 8.6339], [-4.2842, -15.0392, 2.8799], [-4.2869, -16.6173, 0.954], [-4.3126, -4.4912, 2.8601], [-4.3038, -6.063, 0.9508], [-2.1255, -20.3348, 2.8986], [6.4417, -11.364, 0.9744], [-10.7087, -9.6634, 6.6765], [-10.7055, -11.3515, 4.813], [-10.6961, -9.6439, 10.6218], [-10.7238, -6.7073, 10.5757], [-11.0012, -14.8546, 8.3419], [-6.4824, -6.7966, 6.6894], [-6.4459, -14.3607, 4.8107], [-6.4525, -6.7435, 10.5764], [-6.4403, -14.3566, 8.6768], [-4.2459, -1.5114, 6.7607], [-4.2943, -9.096, 4.8041], [-12.842, -12.0492, 10.5269], [-4.26, -9.1, 8.6274], [-4.2947, -12.0525, 6.7328], [-4.2776, -19.6191, 4.8172], [-4.2791, -12.018, 10.5814], [-12.8753, -9.0195, 8.6485], [-2.1462, -6.7638, 2.867], [-2.1375, -14.3892, 0.9731], [-2.1745, -6.8512, 6.6376], [-2.1485, -14.3518, 4.7936], [-10.7393, -17.3793, 10.5681], [-2.1498, -14.3542, 8.6405], [-8.564, -12.0541, 2.888], [0.0319, -8.9926, 1.0437], [-8.5749, -12.0166, 6.7083], [0.0036, -9.0797, 4.8145], [-8.2813, -11.5523, 10.862], [0.0113, -9.1361, 8.628], [-6.435, -6.7867, 2.8641], [2.1523, -3.791, 0.9486], [0.0171, -12.0195, 2.895], [0.0094, -19.6808, 0.9719], [0.0074, -12.0567, 6.7149], [-8.555, -9.0707, 4.7854], [-8.5626, -1.4893, 10.5632], [-8.5433, -9.027, 8.6357], [2.1518, -6.7474, 2.8773], [2.1033, -14.3321, 0.9206], [-6.4279, -17.3254, 6.7129], [-6.4693, -3.7928, 4.7579], [-6.4071, -17.3862, 10.5552], [-6.4335, -3.8256, 8.6226], [-4.2664, -12.045, 2.8708], [4.3398, -9.047, 0.9922], [4.3269, -12.0508, 2.9237], [-4.2845, -9.0806, 0.9684], [-2.1574, -17.3352, 2.8961], [-2.1499, -3.7869, 0.9667], [-2.1519, -17.2874, 6.7099], [-2.1597, -3.8241, 4.7864], [-9.6415, -13.2029, 9.6015]]}}}}, "for reference, copper's vacancy, calculated alike": {"migration barrier, eV": {"r²SCAN": 0.81, "PBEsol": 0.82, "RPBE": 0.69}, "activation energy, with its formation, eV": {"r²SCAN": 1.96, "PBEsol": 2.07, "RPBE": 1.68}}, "run_times": ["r²SCAN relaxation of the crystal, and its stresses in each functional, in our DFT code (4 atoms): 77 s on 16 vCPUs (AMD EPYC).", "r²SCAN relaxation in our DFT code, 2 runs (96 to 97 atoms): 11 to 47 s each on 16 vCPUs (AMD EPYC, Intel Xeon).", "r²SCAN single point, with a search for lower electronic states, in our DFT code (96 atoms): 1,025 s on 16 vCPUs (AMD EPYC).", "PBEsol single point, with a search for lower electronic states, in our DFT code (96 atoms): 117 s on 16 vCPUs (AMD EPYC).", "RPBE single point, with a search for lower electronic states, in our DFT code (96 atoms): 107 s on 16 vCPUs (AMD EPYC).", "r²SCAN vibrations in our DFT code, 7 runs (96 to 97 atoms): 10 to 226 s each on one H200.", "search for forms and paths on a learned potential (97 atoms): 3,557 s on 16 vCPUs (AMD EPYC).", "r²SCAN single points on proposed structures in our DFT code, 5 runs (97 atoms): 11 to 14 s each on one H200.", "r²SCAN relaxation in our DFT code, 7 runs (97 atoms): 8 to 17 s each on one H200.", "r²SCAN climbing-image elastic band in our DFT code, 12 runs (97 atoms): 18 to 63 s each on one H200.", "r²SCAN single point, with a search for lower electronic states, in our DFT code, 10 runs (97 atoms): 18 to 45 s each on one H200.", "PBEsol single point, with a search for lower electronic states, in our DFT code, 10 runs (97 atoms): 11 to 19 s each on one H200.", "RPBE single point, with a search for lower electronic states, in our DFT code, 10 runs (97 atoms): 11 to 17 s each on one H200."]}